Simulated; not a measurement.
{"property": "how strain changes a point defect's energies", "host": "α-Al2O3", "formula": "Al2O3", "defect": "Cu on a site of Al", "symbol": "Cu_Al", "method": "Plane-wave PAW DFT, in a supercell of 190 sites with one k-point away from Γ, Gaussian smearing of 0.01 eV and no symmetry, at 0 K and without vibrations, dispersion or spin–orbit coupling. Each charge starts from its own lowest site, structure and spin, which a search of many sites, rebonded shapes and random moves had found in r²SCAN and HSE06, without strain. HSE06 relaxed the atoms to 0.005 eV/Å without strain, and to 0.01 at each strain of the series. DD-r²SCAN and r²SCAN each moved the atoms again, without strain. Each method has its own lattice and elastic constants, and its cutoff's middle is 510 eV in HSE06, 570 eV in DD-r²SCAN and 570 eV in r²SCAN. DD-r²SCAN is a dielectric-dependent global hybrid on r²SCAN, whose 32.2% of exact exchange is the inverse of r²SCAN's optical permittivity. G₀W₀ gives only the slope of the host's gap, on r²SCAN's orbitals and lattice and among 4×4×4 k-points. Each relaxed cell was searched for lower electronic states, with an open shell's net spin held. A strained one starts from the unstrained structure and magnetic order, so another form may come lower under strain. Dipoles come from the stress less the perfect supercell's, averaged over the defect's own symmetry. Charged formation energies have Kumagai and Oba's correction, with r²SCAN's static permittivity and its slope in the strain. Their dipoles take the band edge's own slope, in place of the program's estimated offset.", "known_error": "Against measurements, and as a share of their mean size, HSE06 missed the volumes of 12 dopants in Si, Ge, GaAs and diamond by 20% on average, the pressure shifts of 16 levels in Si, Ge, GaAs and InP by 19%, and the traceless dipoles of 6 defects in Si and diamond by 26%, with every clear sign right. Most of those levels' shifts are largely the band's own. No other host was checked, and so no oxide or nitride.", "definitions": "Strain and stress are positive in tension. The conventional cell's a lies along x and its b in the plane of x and y, and tensors are listed as xx, yy, zz, yz, xz and xy. The elastic dipole is minus the formation energy's slope in the strain, with the atoms' chemical potentials fixed. The relaxation volume is that energy's slope in the pressure, where 1 Å³ is 6.24 meV/GPa. It's the crystal's change of volume at a fixed number of sites. An atom's listed neighbours are only its nearest, and may leave out bonds that are over about a tenth longer. A charged defect's values depend on where its electrons go, and have the Fermi level tied to the valence band's top unless they name the conduction band. Where a strain splits either edge, dipoles and slopes take its mean, while the series takes the highest valence state and the lowest conduction one. Under biaxial strain the crystal is a film on the named plane with a free face, and under uniaxial stress a bar along the named direction with free sides, both by linear elasticity. Slopes are for the printed orientation under each equivalent plane or direction. The series takes at each sign the one that lowers the energy most, as if the defect could turn. Each charge is oriented and turned by itself, so the difference of two charges' printed slopes needn't be a level's. The values hold only for the printed form and its copies under the host's symmetry. Any form on an unlike site or along an unlike bond wasn't strained, though it can lie close in energy and have slopes of the other sign.", "notes": ["By the search it can also take the charge +1, at which it wasn't strained.", "All the methods share a supercell and k-point that needn't have the host's symmetry. Where an unpaired electron has nearly equal orbitals to choose from, that can pick one or turn the dipole."], "host_crystal": {"space_group": "R-3c", "a_b_c_Å": {"HSE06": [4.753, 4.753, 12.98], "DD-r²SCAN": [4.719, 4.719, 12.89], "r²SCAN": [4.759, 4.759, 12.996]}, "volume_per_atom_Å3": {"HSE06": 8.46, "DD-r²SCAN": 8.29, "r²SCAN": 8.5}, "bulk_modulus_GPa": {"HSE06": 258, "DD-r²SCAN": 277, "r²SCAN": 255}, "elastic_constants_in_HSE06_GPa": {"C11": 500, "C12": 166, "C13": 121, "C14": 21, "C24": -21, "C33": 503, "C44": 150, "C56": 21, "C66": 167}, "band_gap_eV": {"HSE06": 8.17, "DD-r²SCAN": 10.51, "r²SCAN": 7.15}, "gap_under_pressure_meV_per_GPa": {"HSE06": 51.3, "DD-r²SCAN": 50.2, "r²SCAN": 49.6, "G₀W₀": 56.8}, "dipole_to_add_per_unit_charge_for_the_conduction_band_in_HSE06_eV": [17.6, 17.6, 5.3, 0.0, 0.0, 0.0]}, "states": [{"charge": 0, "net_spin_μB": 2, "structure_in_HSE06": {"point_group_within_0.04_Å": "3", "in_words": "One Cu has 6 O at 1.93 to 2.00 Å and 1 Al at 2.63 Å, and lies on a site of Al, which in the perfect crystal has 6 neighbours at a mean 1.91 Å. The largest moments, in μB, are 1.10 on Cu, 0.13 on O, 0.13 on O and 0.13 on O.", "nearest_atoms_Å": ["Cu 0.00 0.00 0.00", "O -0.76 1.54 0.87", "O -0.96 -1.43 0.87", "O 1.71 -0.12 0.87", "O 0.76 -1.27 -1.34", "O -1.48 -0.02 -1.34", "O 0.73 1.29 -1.34", "Al 0.00 0.00 -2.63"]}, "Bader_charges_and_volumes_in_HSE06": "Cu +1.52 e and 7.2 Å³; the perfect host's Al +2.59 e and 3.1 Å³; the perfect host's O -1.72 e and 12.0 Å³", "elastic_dipole_eV": {"HSE06": [3.7, 3.7, 3.3, 0.0, 0.0, 0.0], "DD-r²SCAN": [3.3, 3.3, 2.9, 0.0, 0.0, 0.0], "r²SCAN": [4.1, 4.1, 3.6, 0.0, 0.0, 0.0]}, "relaxation_volume_Å3": {"HSE06": 2.2, "DD-r²SCAN": 1.8, "r²SCAN": 2.4}, "slopes_of_the_formation_energy": {"meV_per_%_of_biaxial_strain": {"(0 0 1)": {"HSE06": -59, "DD-r²SCAN": -53, "r²SCAN": -64}}, "meV_per_%_of_strain_under_uniaxial_stress": {"[1 0 0], [0 1 0], [1 1 0]": {"HSE06": -21, "DD-r²SCAN": -19, "r²SCAN": -23}}}}, {"charge": -1, "net_spin_μB": 1, "structure_in_HSE06": {"point_group_within_0.04_Å": "1", "in_words": "One Cu has 6 O at 1.91 to 2.17 Å and 2 Al at 2.67 to 2.77 Å, and lies on a site of Al, which in the perfect crystal has 6 neighbours at a mean 1.91 Å. The largest moments, in μB, are 0.78 on Cu.", "nearest_atoms_Å": ["Cu 0.00 0.00 0.00", "O 0.77 1.57 0.78", "O 1.03 -1.49 0.79", "O -1.81 -0.12 0.80", "O -0.74 -1.27 -1.43", "O -0.73 1.35 -1.51", "O 1.55 -0.01 -1.51", "Al 0.02 0.03 -2.67", "Al -2.36 -1.34 -0.55"]}, "Bader_charges_and_volumes_in_HSE06": "Cu +1.29 e and 8.1 Å³", "elastic_dipole_eV": {"HSE06": [13.3, 10.2, 2.4, -1.7, -1.2, -1.1], "DD-r²SCAN": [13.7, 10.9, 2.5, -1.7, -1.0, -1.1], "r²SCAN": [12.9, 9.9, 1.9, -1.8, -1.0, -1.3]}, "relaxation_volume_Å3": {"HSE06": 5.2, "DD-r²SCAN": 5.1, "r²SCAN": 5.1}, "relaxation_volume_with_the_Fermi_level_at_the_conduction_band_Å3": {"HSE06": -3.0, "DD-r²SCAN": -2.9, "r²SCAN": -2.9}, "slopes_of_the_formation_energy": {"meV_per_%_of_biaxial_strain": {"(0 0 1)": {"HSE06": -223, "DD-r²SCAN": -234, "r²SCAN": -219}}, "meV_per_%_of_strain_under_uniaxial_stress": {"[1 0 0]": {"HSE06": -101, "DD-r²SCAN": -104, "r²SCAN": -100}, "[0 1 0]": {"HSE06": -77, "DD-r²SCAN": -83, "r²SCAN": -78}, "[1 1 0]": {"HSE06": -57, "DD-r²SCAN": -61, "r²SCAN": -53}}}}, {"charge": -2, "net_spin_μB": 0, "structure_in_HSE06": {"point_group_within_0.1_Å": "3", "in_words": "One Cu has 3 O at 1.93 Å, and lies 0.52 Å from a site of Al, which in the perfect crystal has 6 neighbours at a mean 1.91 Å.", "nearest_atoms_Å": ["Cu 0.00 0.00 0.00", "O 1.06 -1.57 0.36", "O 0.83 1.71 0.36", "O -1.89 -0.13 0.36"]}, "Bader_charges_and_volumes_in_HSE06": "Cu +0.69 e and 10.1 Å³", "elastic_dipole_eV": {"HSE06": [22.3, 22.3, 2.6, 0.0, 0.0, 0.0], "DD-r²SCAN": [23.2, 23.2, 2.7, 0.0, 0.0, 0.0], "r²SCAN": [21.7, 21.7, 1.8, 0.0, 0.0, 0.0]}, "relaxation_volume_Å3": {"HSE06": 9.5, "DD-r²SCAN": 9.2, "r²SCAN": 9.2}, "relaxation_volume_with_the_Fermi_level_at_the_conduction_band_Å3": {"HSE06": -6.9, "DD-r²SCAN": -6.9, "r²SCAN": -6.7}, "slopes_of_the_formation_energy": {"meV_per_%_of_biaxial_strain": {"(0 0 1)": {"HSE06": -433, "DD-r²SCAN": -452, "r²SCAN": -427}}, "meV_per_%_of_strain_under_uniaxial_stress": {"[1 0 0], [0 1 0], [1 1 0]": {"HSE06": -152, "DD-r²SCAN": -159, "r²SCAN": -150}}}}], "levels": [{"transition": "(0/-1)", "above_the_valence_band_eV": {"HSE06": 2.59, "DD-r²SCAN": 3.52, "r²SCAN": 2.36}, "growth_of_its_distance_from_the_valence_band_meV_per_GPa": {"HSE06": 19, "DD-r²SCAN": 20, "r²SCAN": 16}, "growth_of_its_distance_from_the_conduction_band_meV_per_GPa": {"HSE06": 33, "DD-r²SCAN": 30, "r²SCAN": 33}}, {"transition": "(-1/-2)", "above_the_valence_band_eV": {"HSE06": 5.13, "DD-r²SCAN": 6.65, "r²SCAN": 4.31}, "growth_of_its_distance_from_the_valence_band_meV_per_GPa": {"HSE06": 27, "DD-r²SCAN": 26, "r²SCAN": 26}, "growth_of_its_distance_from_the_conduction_band_meV_per_GPa": {"HSE06": 25, "DD-r²SCAN": 25, "r²SCAN": 24}}], "agreement_of_the_methods": "Each of the defect's volumes and slopes has 3 methods. Of the 17 that aren't close to zero, they agree on every sign, and their range is a median 6% of the largest size. They agree on the order of the charges' volumes.", "series_in_HSE06": {"hydrostatic_pressure": {"volume_change_%": [-1.5, 0.0, 1.5], "pressure_GPa": [3.99, 0.0, -3.74], "band_gap_eV": [8.369, 8.17, 7.973], "charge_0": {"change_in_formation_energy_meV": [54, 0, -53], "mean_distance_from_Cu_to_its_6_nearest_O_Å": [1.951, 1.961, 1.971]}, "charge_-1": {"change_in_formation_energy_meV": [126, 0, -125], "mean_distance_from_Cu_to_its_4_nearest_O_Å": [1.967, 1.978, 1.989]}, "charge_-2": {"change_in_formation_energy_meV": [228, 0, -229], "mean_distance_from_Cu_to_its_3_nearest_O_Å": [1.922, 1.932, 1.942]}, "(0/-1)_above_the_valence_band_eV": [2.664, 2.592, 2.521], "(-1/-2)_above_the_valence_band_eV": [5.23, 5.127, 5.024]}, "biaxial_strain_on_(0 0 1)": {"strain_%": [-2.0, -1.0, 0.0, 1.0, 2.0], "stress_GPa": [-13.01, -6.29, 0.0, 5.88, 11.37], "volume_change_per_unit_strain": 1.52, "band_gap_eV": [8.594, 8.408, 8.17, 7.843, 7.519], "rise_of_the_valence_top_beyond_its_mean_slope_meV": [222, 88, 0, -2, -6], "charge_0": {"change_in_formation_energy_meV": [111, 57, 0, -61, -124], "mean_distance_from_Cu_to_its_6_nearest_O_Å": [1.94, 1.95, 1.961, 1.972, 1.983]}, "charge_-1": {"change_in_formation_energy_meV": [217, 134, 0, -223, -444], "mean_distance_from_Cu_to_its_4_nearest_O_Å": [1.955, 1.966, 1.978, 1.99, 2.003]}, "charge_-2": {"change_in_formation_energy_meV": [409, 255, 0, -430, -854], "mean_distance_from_Cu_to_its_3_nearest_O_Å": [1.911, 1.921, 1.932, 1.946, 1.961]}, "(0/-1)_above_the_valence_band_eV": [2.698, 2.669, 2.592, 2.43, 2.272], "(-1/-2)_above_the_valence_band_eV": [5.32, 5.248, 5.127, 4.92, 4.717]}, "uniaxial_stress_along_[1 0 0]_unless_another_is_named": {"strain_%": [-1.0, 0.0, 1.0], "stress_GPa": [-4.3, 0.0, 4.23], "volume_change_per_unit_strain": 0.53, "band_gap_eV": [8.242, 8.17, 8.053], "rise_of_the_valence_top_beyond_its_mean_slope_meV": [40, 0, 0], "charge_0": {"change_in_formation_energy_meV": [20, 0, -21], "mean_distance_from_Cu_to_its_6_nearest_O_Å": [1.957, 1.961, 1.965]}, "charge_-1": {"direction": ["[1 1 0]", null, "[1 0 0]"], "change_in_formation_energy_meV": [13, 0, -104], "mean_distance_from_Cu_to_its_4_nearest_O_Å": [1.972, 1.978, 1.981]}, "charge_-2": {"change_in_formation_energy_meV": [68, 0, -154], "mean_distance_from_Cu_to_its_3_nearest_O_Å": [1.928, 1.932, 1.937]}, "(0/-1)_above_the_valence_band_eV": [2.585, 2.592, 2.509], "(-1/-2)_above_the_valence_band_eV": [5.182, 5.127, 5.077]}}, "run_times": ["HSE06 relaxation and search for lower states of the perfect supercell, in the DFT code (190 atoms): 35 s on one H200.", "HSE06 relaxation and search for lower states, in the DFT code, 3 runs (190 atoms): 26 to 42 s each on one H200.", "HSE06 relaxations and searches for lower states under strain of the perfect supercell, in the DFT code (190 atoms): 43 s on one H100.", "HSE06 relaxations and searches for lower states under strain of the perfect supercell, in the DFT code, 3 runs (190 atoms): 38 to 74 s each on one H200.", "HSE06 relaxations and searches for lower states under strain, in the DFT code, 2 runs (190 atoms): 156 to 219 s each on one H200.", "HSE06 relaxations and searches for lower states under strain, in the DFT code (190 atoms): 158 s on one H100.", "DD-r²SCAN relaxation and search for lower states of the perfect supercell, in the DFT code (190 atoms): 36 s on one H200.", "DD-r²SCAN relaxation and search for lower states, in the DFT code (190 atoms): 46 s on one H200.", "DD-r²SCAN relaxation and search for lower states, in the DFT code, 2 runs (190 atoms): 45 to 58 s each on one H100.", "r²SCAN relaxation and search for lower states of the perfect supercell, in the DFT code (190 atoms): 118 s on 8 vCPUs (AMD EPYC).", "r²SCAN relaxation and search for lower states, in the DFT code, 3 runs (190 atoms): 175 to 268 s each on 8 vCPUs (AMD EPYC)."]}